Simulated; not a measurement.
{"series": "Adsorption of NH3 on NHx-ended nitrides", "what_changes": "the nitride", "about": "These values are gathered from the members' own records, and the series may have further members that aren't given here. A pair of members is compared in the methods that have both. The methods disagree on it if two put it in opposite orders, each by more than any stated margin, and it's otherwise too close to tell if one is within that margin. Signs are counted likewise. A percentage is null where the mean size is within the margin. Agreement between methods doesn't show that they're right.", "quantities": [{"quantity": "adsorption energy, in eV", "methods_and_checks": ["Plane-wave PAW DFT, with one adsorbate in a periodic slab's cell. A learned potential proposed the poses, r²SCAN+rVV10 relaxed the best, and the other functionals took its lowest structure, which they relaxed again on metals and left as it was elsewhere, so another form may be lower in them. Each value is for the lowest structure found in which the adsorbate stays whole, counted from the clean slab and the free adsorbate, and is negative for binding. A member that reacted in every start, or in effect in its lowest structure, is missing. Reactions weren't searched for and no barrier was calculated, so a member with no remark on a lower product may be only metastable too. Members can also differ in their cell, as each one's coverage shows, and unlike surfaces in their slab's thickness and in how fully they're ended."], "members": [{"member": "AlN(0001), with NH₂ on three in four of the top Al atoms and NH₃ on the rest", "note": "1.0 per nm²; hydrogen-bonded; its class is unchecked against measurements", "r²SCAN+rVV10": -0.26, "rev-vdW-DF2": -0.24, "RPBE-D3": -0.22, "HSE06-D3": -0.25, "ωB97M-V": -0.24}, {"member": "β-Si₃N₄(0001) with 6.0 NH₂ and 6.0 NH per nm²", "note": "0.7 per nm²; hydrogen-bonded; its class is unchecked against measurements", "r²SCAN+rVV10": -0.3, "rev-vdW-DF2": -0.24, "RPBE-D3": -0.31, "HSE06-D3": -0.29, "ωB97M-V": -0.27}, {"member": "TiN(111), with a full layer of NH in the places of the next N", "note": "1.1 per nm²; hydrogen-bonded; its class is unchecked against measurements", "r²SCAN+rVV10": -0.23, "rev-vdW-DF2": -0.2, "vdW-DF2": -0.2}, {"member": "GaN(0001), with NH₂ on three in four of the top Ga atoms and NH₃ on the rest", "note": "1.0 per nm²; no bond to the surface; its class is unchecked against measurements", "r²SCAN+rVV10": -0.29, "rev-vdW-DF2": -0.25, "RPBE-D3": -0.22, "HSE06-D3": -0.28, "ωB97M-V": -0.29}, {"member": "θ-TaN(0001), with a full layer of NH in the places of the next N", "note": "1.1 per nm²; hydrogen-bonded; its class is unchecked against measurements", "r²SCAN+rVV10": -0.23, "rev-vdW-DF2": -0.19, "vdW-DF2": -0.2}], "agreement": {"margin": 0.05, "all methods": {"on_each_member's_sign": {"agree": 5, "disagree": 0}, "on_each_pair's_order": {"agree": 1, "disagree": 0, "too_close_to_tell": 9}}, "rev-vdW-DF2 against r²SCAN+rVV10": {"on_each_member's_sign": {"agree": 5, "disagree": 0}, "on_each_pair's_order": {"agree": 1, "disagree": 0, "too_close_to_tell": 9}, "mean_difference": 0.038, "mean_absolute_difference_as_percent_of_the_mean_size": 14.5, "mean_absolute_difference_in_changes_between_members_as_percent_of_their_mean_size": null}, "RPBE-D3 against r²SCAN+rVV10": {"on_each_member's_sign": {"agree": 3, "disagree": 0}, "on_each_pair's_order": {"agree": 0, "disagree": 0, "too_close_to_tell": 3}, "mean_difference": 0.0333, "mean_absolute_difference_as_percent_of_the_mean_size": 14.1, "mean_absolute_difference_in_changes_between_members_as_percent_of_their_mean_size": null}, "HSE06-D3 against r²SCAN+rVV10": {"on_each_member's_sign": {"agree": 3, "disagree": 0}, "on_each_pair's_order": {"agree": 0, "disagree": 0, "too_close_to_tell": 3}, "mean_difference": 0.01, "mean_absolute_difference_as_percent_of_the_mean_size": 3.5, "mean_absolute_difference_in_changes_between_members_as_percent_of_their_mean_size": null}, "ωB97M-V against r²SCAN+rVV10": {"on_each_member's_sign": {"agree": 3, "disagree": 0}, "on_each_pair's_order": {"agree": 0, "disagree": 0, "too_close_to_tell": 3}, "mean_difference": 0.0167, "mean_absolute_difference_as_percent_of_the_mean_size": 5.9, "mean_absolute_difference_in_changes_between_members_as_percent_of_their_mean_size": null}, "vdW-DF2 against r²SCAN+rVV10": {"on_each_member's_sign": {"agree": 2, "disagree": 0}, "on_each_pair's_order": {"agree": 0, "disagree": 0, "too_close_to_tell": 1}, "mean_difference": 0.03, "mean_absolute_difference_as_percent_of_the_mean_size": 13.0, "mean_absolute_difference_in_changes_between_members_as_percent_of_their_mean_size": null}}}]}